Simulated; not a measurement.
{"material": "F-43m InAs(110) on I-42d AgGaSe₂(101)", "family": "junctions of semiconductors and insulators", "design": {"substrate": "AgGaSe2", "film": "InAs", "fit": 1}, "method": "One abrupt interface between two stoichiometric slabs in vacuum, at 0 K, with the film strained to the substrate. Indices are on the axes of each space group's standard setting. Each crystal was relaxed beforehand in r²SCAN+rVV10 in VASP. The learned potential PET-MAD ranked its faces and endings, and with D3 chose the arrangement, and but for magnetic metals and some other magnets set the film's thinning and inner displacements and each slab's far face, which DFT holds as they are. r²SCAN+rVV10 in our DFT code (PAW, 480 eV, dipole correction) relaxed up to 6 Å on each side of the interface, and the same atoms of each slab alone, for up to three pairs of endings. The values are those of the pair with the highest work of separation less the cost of its two cuts, which is the potential's less what the bare slabs gain in DFT. Band edges are those of the unstrained bulk crystals in HSE06, plus any spin–orbit shift from r²SCAN in VASP, lined up by the atoms' potentials in each slab's middle, and followed to the interface along any field there.", "check_against_measurements": {"summary": "The valence offsets were compared with published measurements on 103 pairs, whatever face was measured, and the conduction offsets on 40, many of them derived from measured gaps. They were 0.91 and 0.93 eV off (root mean square). Half of the valence offsets were within 0.38 eV, but 19 missed by over 1 eV, and the worst by 3.9 eV. Sorted afterwards, those with a face that is said to be made neutral by a partly filled plane, or with a warning of a field, did no better than predicting no change, and those with a gap of over 6 eV were about 1.2 eV off. The work and the dipole are unchecked. About a fifth of the library was added after this comparison: most of its magnets, ordered alloys and semimetals, every crystal of over 24 atoms, and those with Pr, Nd or a noble gas.", "properties": {"valence offset": {"bar": "missed, with a mean error in a change of 0.92 eV, against a bar of 0.35 and 1.76 for predicting no change", "least_change_taken_as_resolved": "0.95 eV"}, "conduction offset": {"bar": "missed, with a mean error in a change of 0.70 eV, against a bar of 0.35 and 1.42 for predicting no change", "least_change_taken_as_resolved": "0.95 eV"}}}, "known_limit": "Our DFT code often warns that a k-mesh, which is shifted off Γ, lacks the crystal's symmetry. For 107 bulk crystals with that warning, the HSE06 gaps were within 0.1 eV of VASP's. Its effect on the slabs is untested.", "warnings": ["Nothing tests how far the two crystals would react in time, or whether this interface could be grown. Other faces, endings or oxygen contents can give very different values."], "caution": "Some of these results are doubtful; see the notes after them.", "substrate": {"formula": "AgGaSe2", "space_group": "I-42d", "lattice_lengths_A": [5.982, 5.982, 10.955], "face": "(101)", "cells_in_the_ending": 1, "outer_planes_before_relaxing": "Se, Ga at 0.5 Å, Se at 1.2 Å, Ga at 1.8 Å", "on_the_relaxed_bare_face": "each element's outermost atom lies at a depth of 0.0 Å for Se, 1.1 Å for Ga and 3.0 Å for Ag", "hse06_gap_eV": 1.39, "r2scan_rvv10_gap_without_spin_orbit_coupling_eV": 0.83, "spin_orbit_coupling_included": true, "bare_ionisation_energy_eV": 5.99, "bare_electron_affinity_eV": 4.6}, "film": {"formula": "InAs", "space_group": "F-43m", "lattice_lengths_A": [6.088, 6.088, 6.088], "face": "(110)", "cells_in_the_ending": 1, "outer_planes_before_relaxing": "InAs, InAs at 2.2 Å", "on_the_relaxed_bare_face": "each element's outermost atom lies at a depth of 0.0 Å for As and 0.8 Å for In", "note": "The lattice lengths are the unstrained crystal's, and the bare levels the strained film's.", "hse06_gap_eV": 0.29, "r2scan_rvv10_gap_without_spin_orbit_coupling_eV": 0.12, "spin_orbit_coupling_included": true, "bare_ionisation_energy_eV": 5.06, "bare_electron_affinity_eV": 4.77}, "fit": "3 cells of InAs(110) on 2 of AgGaSe₂(101), with [001] along [010], in 74.7 Å² and 146 atoms; the film is strained by −1.7% and −3.4% in the plane and +1.9% along its normal", "values": {"valence_offset_eV": 0.48, "conduction_offset_eV": -0.62, "work_of_separation_J_per_m2": 0.55, "shortest_distance_across_A": 2.42, "interface_dipole_eV": -0.45, "alignment": "straddling (type I), with the lower conduction edge in InAs and the higher valence edge in InAs"}, "standard_errors": {}, "definitions": {"valence_offset_eV": "The film's valence edge less the substrate's.", "conduction_offset_eV": "The film's conduction edge less the substrate's.", "work_of_separation_J_per_m2": "The energy to part the interface into two relaxed slabs, with the film still strained.", "shortest_distance_across_A": "The shortest distance between an atom of the substrate and one of the film.", "interface_dipole_eV": "How far joining raises the film's levels against the substrate's, from where a common vacuum level puts them."}, "search": ["the learned potential PET-MAD, with D3's dispersion, relaxed 32 placings of 2 pairs of endings, and has a work of separation of 0.53 J/m² for this one", "AgGaSe₂ ends, before relaxing and in one cell of its face, in Se, Ga at 0.5 Å, Se at 1.2 Å, Ga at 1.8 Å", "InAs ends, before relaxing and in one cell of its face, in InAs, InAs at 2.2 Å"], "other_endings": ["in the same DFT with AgGaSe₂ ending in Ag, Se at 0.7 Å, Ag at 1.3 Å, Se at 2.1 Å, which ranks 0.04 J/m² behind: valence offset +0.43 eV, conduction offset −0.67 eV, dipole −0.29 eV and work of separation 0.51 J/m², with a bare ionisation energy of 5.78 eV for AgGaSe₂ and As–Ag nearest across (its joined cell's furthest atom, of Ag, moved 1.57 Å; less sure, for a rearranged joined cell)"], "bonding": "shortest distance across 2.42 Å (As–Se, the film's atom first); contacts within 1.17 times their covalent radii and 0.7 Å of both atoms' shortest: As–Se 1.3 per nm² at 2.42 Å, As–Ga 1.3 per nm² at 2.48 Å, In–Ga 1.3 per nm² at 2.64 Å, In–Se 2.7 per nm² at 2.70–2.84 Å", "structure": {"cell_A": [[5.982, 0.0, 0.0], [0.0, 12.482, 0.0], [0.0, 0.0, 64.0]], "symbols": "Ag Se Ag Se Ga Se Ga Se Ag Se Ag Se Ga Se Ga Se Ag Se Ag Se Ga Se Ga Se Ag Se Ag Se Ga Se Ga Se Ag Se Ag Se Ga Se Ga Se Ag Se Ag Se Ga Se Ga Se Ag Se Ag Se Ga Se Ga Se Ag Se Ag Se Ga Se Ga Se Ag Se Ag Se Ga Se Ga Se Ag Se Ag Se Ga Se Ga Se In As In As In As In As In As In As In As In As In As In As In As In As In As In As In As In As In As In As In As In As In As In As In As In As In As In As In As In As In As In As In As In As In As", "substrate_atoms": 80, "positions_from_the_learned_potential_A": [[2.8, 4.95, 7.99], [3.88, 0.16, 7.44], [5.67, 1.47, 8.77], [4.62, 3.88, 9.27], [0.08, 5.86, 9.6], [1.71, 1.49, 10.38], [3.0, 3.44, 11.02], [1.49, 5.26, 11.5], [5.98, 1.02, 12.32], [4.3, 2.93, 12.98], [5.98, 4.85, 13.63], [1.5, 0.62, 14.45], [2.99, 2.45, 14.95], [1.68, 4.37, 15.6], [5.98, 0.05, 16.26], [4.49, 1.88, 16.75], [5.98, 3.88, 17.57], [4.3, 5.8, 18.23], [2.99, 1.48, 18.88], [1.5, 3.49, 19.7], [2.99, 5.32, 20.2], [4.67, 0.99, 20.85], [5.98, 2.91, 21.51], [4.49, 4.74, 22.0], [2.99, 0.51, 22.82], [1.31, 2.43, 23.48], [2.99, 4.34, 24.13], [4.49, 0.11, 24.95], [5.98, 1.94, 25.45], [4.67, 3.86, 26.1], [5.98, 5.78, 26.76], [1.5, 1.37, 27.25], [2.93, 3.39, 28.0], [1.33, 5.32, 28.7], [0.13, 1.01, 29.54], [4.47, 3.02, 30.08], [5.85, 4.97, 30.59], [1.77, 0.47, 31.6], [3.06, 2.58, 31.93], [1.11, 3.96, 32.39], [5.79, 11.19, 7.99], [0.89, 6.4, 7.44], [2.68, 7.71, 8.77], [1.63, 10.12, 9.27], [3.07, 12.1, 9.6], [4.7, 7.73, 10.38], [0.01, 9.68, 11.02], [4.48, 11.5, 11.5], [2.99, 7.26, 12.32], [1.31, 9.18, 12.98], [2.99, 11.09, 13.63], [4.49, 6.86, 14.45], [5.98, 8.69, 14.95], [4.67, 10.61, 15.6], [2.99, 6.29, 16.26], [1.5, 8.12, 16.75], [2.99, 10.12, 17.57], [1.31, 12.04, 18.23], [5.98, 7.72, 18.88], [4.49, 9.73, 19.7], [5.98, 11.56, 20.2], [1.68, 7.23, 20.85], [2.99, 9.15, 21.51], [1.5, 10.98, 22.0], [5.98, 6.75, 22.82], [4.3, 8.67, 23.48], [5.98, 10.59, 24.13], [1.5, 6.35, 24.95], [2.99, 8.18, 25.45], [1.68, 10.1, 26.1], [2.99, 12.02, 26.76], [4.49, 7.61, 27.25], [5.92, 9.66, 28.03], [4.33, 11.64, 28.76], [2.8, 7.41, 29.26], [1.44, 9.39, 30.22], [3.05, 11.07, 30.73], [4.65, 6.93, 31.1], [0.24, 8.44, 32.17], [4.78, 10.6, 32.46], [2.44, 0.17, 55.8], [3.78, 2.25, 56.56], [4.97, 2.25, 54.19], [0.55, 0.17, 54.05], [2.02, 0.17, 51.86], [3.58, 2.25, 51.93], [4.98, 2.24, 49.71], [0.55, 0.16, 49.71], [1.99, 4.32, 47.52], [3.55, 2.24, 47.51], [4.98, 2.24, 45.32], [0.55, 4.32, 45.32], [1.99, 0.16, 43.13], [3.55, 2.24, 43.13], [4.98, 2.24, 40.93], [0.55, 0.16, 40.93], [1.98, 0.16, 38.71], [3.57, 2.22, 38.68], [5.11, 2.27, 36.53], [0.53, 0.1, 36.46], [2.13, 0.21, 34.4], [3.66, 2.28, 34.3], [2.44, 4.33, 55.8], [3.78, 6.41, 56.56], [4.97, 6.41, 54.19], [0.55, 4.33, 54.05], [2.02, 4.33, 51.86], [3.58, 6.41, 51.93], [4.98, 6.4, 49.71], [0.55, 4.32, 49.71], [1.99, 8.48, 47.52], [3.55, 6.4, 47.51], [4.98, 6.4, 45.32], [0.55, 8.48, 45.32], [1.99, 4.32, 43.13], [3.55, 6.4, 43.13], [4.98, 6.4, 40.93], [0.55, 4.32, 40.93], [2.01, 4.3, 38.78], [3.5, 6.41, 38.83], [4.87, 6.52, 36.64], [0.5, 4.44, 36.66], [2.28, 4.49, 34.78], [3.85, 6.43, 34.3], [2.44, 8.49, 55.8], [3.78, 10.57, 56.56], [4.97, 10.57, 54.19], [0.55, 8.49, 54.05], [2.02, 8.49, 51.86], [3.58, 10.57, 51.93], [4.98, 10.56, 49.71], [0.55, 8.48, 49.71], [1.99, 0.16, 47.52], [3.55, 10.56, 47.51], [4.98, 10.56, 45.32], [0.55, 0.16, 45.32], [1.99, 8.48, 43.13], [3.55, 10.56, 43.13], [4.98, 10.56, 40.93], [0.55, 8.48, 40.93], [1.99, 8.52, 38.76], [3.56, 10.58, 38.72], [4.96, 10.48, 36.5], [0.61, 8.48, 36.55], [1.85, 8.09, 34.25], [3.33, 10.36, 34.37]], "relaxed_positions_A": [[2.8, 4.95, 7.99], [3.88, 0.16, 7.44], [5.67, 1.47, 8.77], [4.62, 3.88, 9.27], [0.08, 5.86, 9.6], [1.71, 1.49, 10.38], [3.0, 3.44, 11.02], [1.49, 5.26, 11.5], [5.98, 1.02, 12.32], [4.3, 2.93, 12.98], [5.98, 4.85, 13.63], [1.5, 0.62, 14.45], [2.99, 2.45, 14.95], [1.68, 4.37, 15.6], [5.98, 0.05, 16.26], [4.49, 1.88, 16.75], [5.98, 3.88, 17.57], [4.3, 5.8, 18.23], [2.99, 1.48, 18.88], [1.5, 3.49, 19.7], [2.99, 5.32, 20.2], [4.67, 0.99, 20.85], [5.98, 2.91, 21.51], [4.49, 4.74, 22.0], [2.99, 0.51, 22.82], [1.31, 2.43, 23.48], [2.99, 4.34, 24.13], [4.49, 0.11, 24.95], [5.98, 1.94, 25.45], [4.67, 3.86, 26.1], [5.98, 5.78, 26.76], [1.5, 1.37, 27.25], [2.94, 3.39, 28.01], [1.33, 5.31, 28.69], [0.14, 1.0, 29.54], [4.48, 3.02, 30.08], [5.86, 4.97, 30.59], [1.77, 0.47, 31.6], [3.05, 2.58, 31.92], [1.1, 3.95, 32.41], [5.79, 11.19, 7.99], [0.89, 6.4, 7.44], [2.68, 7.71, 8.77], [1.63, 10.12, 9.27], [3.07, 12.1, 9.6], [4.7, 7.73, 10.38], [0.01, 9.68, 11.02], [4.48, 11.5, 11.5], [2.99, 7.26, 12.32], [1.31, 9.18, 12.98], [2.99, 11.09, 13.63], [4.49, 6.86, 14.45], [5.98, 8.69, 14.95], [4.67, 10.61, 15.6], [2.99, 6.29, 16.26], [1.5, 8.12, 16.75], [2.99, 10.12, 17.57], [1.31, 12.04, 18.23], [5.98, 7.72, 18.88], [4.49, 9.73, 19.7], [5.98, 11.56, 20.2], [1.68, 7.23, 20.85], [2.99, 9.15, 21.51], [1.5, 10.98, 22.0], [5.98, 6.75, 22.82], [4.3, 8.67, 23.48], [5.98, 10.59, 24.13], [1.5, 6.35, 24.95], [2.99, 8.18, 25.45], [1.68, 10.1, 26.1], [2.99, 12.02, 26.76], [4.49, 7.61, 27.25], [5.93, 9.65, 28.05], [4.33, 11.64, 28.76], [2.77, 7.41, 29.26], [1.45, 9.4, 30.24], [3.07, 11.07, 30.74], [4.67, 6.94, 31.06], [0.23, 8.43, 32.17], [4.79, 10.61, 32.48], [2.44, 0.18, 55.82], [3.77, 2.26, 56.57], [4.97, 2.26, 54.2], [0.54, 0.18, 54.06], [2.02, 0.17, 51.88], [3.58, 2.26, 51.94], [4.98, 2.25, 49.72], [0.55, 0.17, 49.72], [1.99, 4.33, 47.53], [3.54, 2.25, 47.53], [4.98, 2.25, 45.33], [0.55, 4.33, 45.33], [1.99, 0.17, 43.14], [3.54, 2.25, 43.14], [4.98, 2.25, 40.95], [0.55, 0.17, 40.95], [1.98, 0.15, 38.72], [3.57, 2.23, 38.7], [5.12, 2.28, 36.55], [0.54, 0.11, 36.47], [2.14, 0.23, 34.4], [3.68, 2.3, 34.3], [2.44, 4.34, 55.82], [3.77, 6.42, 56.57], [4.97, 6.42, 54.2], [0.54, 4.34, 54.06], [2.02, 4.34, 51.88], [3.58, 6.42, 51.94], [4.98, 6.41, 49.72], [0.55, 4.33, 49.72], [1.99, 8.49, 47.53], [3.54, 6.41, 47.53], [4.98, 6.41, 45.33], [0.55, 8.49, 45.33], [1.99, 4.33, 43.14], [3.54, 6.41, 43.14], [4.98, 6.41, 40.95], [0.55, 4.33, 40.95], [2.01, 4.31, 38.78], [3.5, 6.42, 38.83], [4.85, 6.54, 36.62], [0.5, 4.46, 36.66], [2.28, 4.48, 34.78], [3.86, 6.42, 34.24], [2.44, 8.5, 55.82], [3.77, 10.58, 56.57], [4.97, 10.58, 54.2], [0.54, 8.5, 54.06], [2.02, 8.5, 51.88], [3.58, 10.58, 51.94], [4.98, 10.57, 49.72], [0.55, 8.49, 49.72], [1.99, 0.17, 47.53], [3.54, 10.57, 47.53], [4.98, 10.57, 45.33], [0.55, 0.17, 45.33], [1.99, 8.49, 43.14], [3.54, 10.57, 43.14], [4.98, 10.57, 40.95], [0.55, 8.49, 40.95], [1.98, 8.52, 38.76], [3.56, 10.58, 38.73], [4.96, 10.49, 36.5], [0.61, 8.48, 36.55], [1.85, 8.08, 34.23], [3.32, 10.36, 34.38]], "largest_force_eV_per_A": 0.033}, "notes_on_the_results": {"warnings": ["r²SCAN all but closes InAs's gap, so its edges are less sure."]}, "run_times": ["structure search with the learned potential PET-MAD and D3 (146 atoms): 294 s on 16 vCPUs (AMD EPYC).", "r²SCAN+rVV10 potentials and edges of a bulk crystal in our DFT code, 2 runs (2 to 8 atoms): 4 to 7 s each on 16 vCPUs (AMD EPYC, Intel Xeon).", "HSE06 band edges of a bulk crystal in our DFT code, 2 runs (2 to 8 atoms): 6 to 15 s each on 16 vCPUs (AMD EPYC).", "r²SCAN+rVV10 relaxation of a slab in our DFT code, 5 runs (66 to 146 atoms): 75 to 767 s each on 16 vCPUs (AMD EPYC, Intel Xeon).", "r²SCAN+rVV10 single point of a slab in our DFT code, 5 runs (66 to 146 atoms): 85 to 352 s each on 16 vCPUs (AMD EPYC, Intel Xeon)."]}